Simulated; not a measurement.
{"series": "Adsorption of the compounds MCl4 on TiN(111), with a full layer of F in the places of the next N", "what_changes": "the central atom M", "about": "These values are gathered from the members' own records, and the series may have further members that aren't given here. A pair of members is compared in the methods that have both. The methods disagree on it if two put it in opposite orders, each by more than any stated margin, and it's otherwise too close to tell if one is within that margin. Signs are counted likewise. A percentage is null where the mean size is within the margin. Agreement between methods doesn't show that they're right.", "quantities": [{"quantity": "adsorption energy, in eV", "methods_and_checks": ["Plane-wave PAW DFT, with one adsorbate in a periodic slab's cell. A learned potential proposed the poses, r²SCAN+rVV10 relaxed the best, and the other functionals took its lowest structure, which they relaxed again on metals and left as it was elsewhere, so another form may be lower in them. Each value is for the lowest structure found in which the adsorbate stays whole, counted from the clean slab and the free adsorbate, and is negative for binding. A member that reacted in every start, or in effect in its lowest structure, is missing. Reactions weren't searched for and no barrier was calculated, so a member with no remark on a lower product may be only metastable too. Members can also differ in their cell, as each one's coverage shows, and unlike surfaces in their slab's thickness and in how fully they're ended."], "members": [{"member": "SiCl4", "note": "1.1 per nm²; no bond to the surface; its class is unchecked against measurements", "r²SCAN+rVV10": -0.39, "rev-vdW-DF2": -0.32, "vdW-DF2": -0.38}, {"member": "TiCl4", "note": "1.1 per nm²; no bond to the surface; its class is unchecked against measurements", "r²SCAN+rVV10": -0.42, "rev-vdW-DF2": -0.33, "vdW-DF2": -0.4}, {"member": "ZrCl4", "note": "1.1 per nm²; no bond to the surface; the search also met a lower product of a reaction, at -0.68 eV in r²SCAN+rVV10; its class is unchecked against measurements", "r²SCAN+rVV10": -0.44, "rev-vdW-DF2": -0.35, "vdW-DF2": -0.42}, {"member": "HfCl4", "note": "1.1 per nm²; no bond to the surface; the search also met a lower product of a reaction, at -0.75 eV in r²SCAN+rVV10; its class is unchecked against measurements", "r²SCAN+rVV10": -0.44, "rev-vdW-DF2": -0.35, "vdW-DF2": -0.41}], "agreement": {"margin": 0.05, "all methods": {"on_each_member's_sign": {"agree": 4, "disagree": 0}, "on_each_pair's_order": {"agree": 0, "disagree": 0, "too_close_to_tell": 6}}, "rev-vdW-DF2 against r²SCAN+rVV10": {"on_each_member's_sign": {"agree": 4, "disagree": 0}, "on_each_pair's_order": {"agree": 0, "disagree": 0, "too_close_to_tell": 6}, "mean_difference": 0.085, "mean_absolute_difference_as_percent_of_the_mean_size": 20.1, "mean_absolute_difference_in_changes_between_members_as_percent_of_their_mean_size": null}, "vdW-DF2 against r²SCAN+rVV10": {"on_each_member's_sign": {"agree": 4, "disagree": 0}, "on_each_pair's_order": {"agree": 0, "disagree": 0, "too_close_to_tell": 6}, "mean_difference": 0.02, "mean_absolute_difference_as_percent_of_the_mean_size": 4.7, "mean_absolute_difference_in_changes_between_members_as_percent_of_their_mean_size": null}}}]}